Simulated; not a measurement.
{"what": "One Ar atom of 50 eV hits Mo(110), with half a layer of O in threefold hollows (2×1), along the normal, as an ion from a plasma would", "aimed_at": "a point 0.1 Å from the middle of the widest gap between the top atoms", "series": "Other records change one of the energy, the projectile, the angle, the aim and the surface.", "method": "Born–Oppenheimer dynamics on r²SCAN forces from plane-wave PAW DFT in VASP, at a cutoff of 400 eV, with the PAW files Mo_sv_GW, O_GW_new and Ar_GW, the Γ point, Gaussian smearing of 0.2 eV and no dipole correction. Our script moved the atoms by velocity Verlet, with a varying time step. The slab was relaxed in r²SCAN, to forces of 0.03 eV/Å, and starts at rest, with no thermal or zero-point motion. The Ar arrives as a neutral atom with 50 eV far from the surface, and stands for an ion that has been neutralised on its way in. The atoms at the slab's back are on weak springs, with friction and a mass of at least 16 daltons, so that they take up the shock as a deep solid would. Atoms over 5.4 Å to the side of the first contact have a weaker friction, which takes up what would have spread sideways, unless the projectile has touched them or they're off their sites. Spin-polarised states are tried as atoms come loose, but only for H and for those with two or more unpaired electrons when free, and not always for fast ones, which can be taken out from 1 Å beyond a bond's length. If a trial's state is lower, and the atom or group that gains the moment is loose, that gets the difference back as motion, having been pulled back by too high a state. Otherwise the difference is lost. Whatever comes clear of the slab is taken out of the cell, and its energy is corrected for the rest of its way by calculating it and the slab apart. The run ends 60 fs after the last atom had 1 eV or was on its way out, or at a limit of time or steps. It goes on for up to 510 fs after the hardest collision while a halogen, or a projectile heavier than He, is driven in and most of the energy is potential, since it may then rebound. If a bond has changed, an atom other than H is over 2 Å from its place, or the slab has gained or lost an atom, it's then relaxed with its back held, which is a sudden quench.", "surface": "The slab was cut from the bulk crystal, with 4 atomic layers. The lowest 2 are held at the bulk's places. The pattern of O is borrowed from W(110). For this impact it was repeated sideways, to 1.62 times the area and thickened by 2.2 Å of its crystal. The cell is Mo₁₃₀O₁₃, over 182 Å², and 10.0 Å thick. Here only 26 atoms count as its back, and the rest are free.", "known_errors": "This is one trajectory, and no yield or mean. The first collision changes smoothly with the aim and the energy, but what leaves and what damage stays can change wholly with a shift of a few tenths of an Å, as a real surface's vibrations would bring. The surface is undamaged, where one under a plasma is soon disordered. The electrons stay in their ground state, so an ion's neutralisation energy and any heating of the electrons are left out. Along the part of its path that lies no more than 1 Å outside the slab, Lindhard and Scharff's formula puts the projectile's loss to them at 4.3 eV (9% of its energy), which is only a rough guide for so slow an atom. The usual cells' sizes and frictions were tested with the learned potential NEP89 and a ZBL repulsion, on 780 impacts of Ar at 25 to 75 eV on 13 surfaces, against cells of about 800 to 1,500 atoms, which for the amorphous ones were wider but no deeper. The projectile's fate was the same in 97%, and the energy that it kept differed by a mean 0.4% of the impact's. Where either cell lost an atom off its top, both lost as many in about 70%. The counts of broken bonds differed by 28% of their mean. This sort of impact hasn't been checked against measurements.", "depths": "Depths count down from the host's top, which is the highest atom of its own elements in the slab at rest, outside any loose molecule, and are negative above that. Bonds are judged by distance.", "first_atoms_near_the_line_of_flight_in_r²SCAN": [{"atom": "Mo", "depth_Å": 0.08, "off_the_line_by_Å": 1.57, "bonded_to": "10 Mo and 1 O", "its_shortest_bond_Å": 2.03, "Bader_charge_e": 0.36}, {"atom": "Mo", "depth_Å": 0.08, "off_the_line_by_Å": 1.6, "bonded_to": "10 Mo and 1 O", "its_shortest_bond_Å": 2.03, "Bader_charge_e": 0.36}, {"atom": "Mo", "depth_Å": 0.0, "off_the_line_by_Å": 1.77, "bonded_to": "10 Mo and 2 O", "its_shortest_bond_Å": 2.04, "Bader_charge_e": 0.61}, {"atom": "Mo", "depth_Å": 2.27, "off_the_line_by_Å": 0.57, "bonded_to": "14 Mo", "its_shortest_bond_Å": 2.7, "Bader_charge_e": 0.04}], "outcome_in_r²SCAN": "The Ar is reflected, and keeps 7.25 eV (14.5% of its energy). Nothing else leaves within 420 fs. No bond is left broken or new.", "the_trajectory_in_r²SCAN": {"fs": 420, "steps": 178, "the_projectile's_greatest_depth_Å": 0.98, "its_closest_approaches_Å": {"Mo": 1.47, "O": 2.54}, "what_came_clear": [{"what": "Ar", "through": "the top", "clear_after_fs": 134, "kinetic_energy_far_away_eV": 7.25, "degrees_from_the_normal": 7, "turned_by_degrees": 173, "cost_of_the_rest_of_its_way_when_taken_out_eV": 0.03}], "greatest_kinetic_energy_of_one_of_the_slab's_atoms_eV": {"Mo": {"in_the_trajectory": 18.74, "from_a_head-on_collision_of_two_free_atoms": 41.51}, "O": {"in_the_trajectory": 0.82, "from_a_head-on_collision_of_two_free_atoms": 40.84}}, "where_the_energy_is_at_the_end_eV": {"the_motion_of_all_that_left": 7.25, "the_motion_of_all_that_stayed": 11.15, "potential_energy": 15.21, "taken_up_by_friction": 16.65, "lost_by_the_total's_error": -0.26}, "some_steps": {"columns": ["fs", "the projectile's depth, Å", "its kinetic energy, eV", "its nearest atom, Å", "the slab's kinetic energy, eV", "the potential energy, eV"], "rows": [[0.8, -3.84, 50.03, "O 3.78", 0.0, -0.04], [5.0, -3.19, 49.96, "O 3.35", 0.0, 0.0], [9.2, -2.54, 49.56, "O 2.99", 0.0, 0.41], [13.4, -1.89, 48.03, "Mo 2.52", 0.01, 1.93], [17.8, -1.24, 43.1, "Mo 2.06", 0.08, 6.77], [22.5, -0.6, 30.84, "Mo 1.74", 1.02, 18.13], [28.3, 0.03, 21.46, "Mo 1.72", 6.5, 22.03], [34.9, 0.65, 16.76, "Mo 1.68", 12.69, 20.35], [39.4, 0.95, 2.28, "Mo 1.47", 18.2, 29.67], [51.9, 0.62, 4.65, "Mo 2.24", 27.83, 17.69], [76.1, -0.6, 6.39, "Mo 2.62", 19.08, 24.69], [110.0, -2.52, 7.24, "O 3.00", 11.23, 31.29], [132.0, -3.81, 7.28, "O 3.70", 8.59, 32.75], [173.6, null, null, null, 13.1, 24.75], [383.6, null, null, null, 9.44, 18.34]]}}, "the_hardest_collision": {"about": "The step with the greatest force on the projectile, before anything had left. Its potential energy counts from the slab at rest and the projectile far away, and is a single point in each method on r²SCAN's structures. ", "fs": 39.4, "depth_Å": 0.95, "nearest_atom": "Mo", "distance_Å": 1.47, "r²SCAN_force_eV_per_Å": 71.5, "the_projectile's_kinetic_energy_eV": 2.28, "potential_energy_eV": {"r²SCAN": 29.67, "r²SCAN+rVV10": 29.42, "PBEsol": 27.93, "RPBE": 30.53}, "the_methods'_spread": "2.60 eV, which is 5% of the impact's energy"}, "starting_structure": {"about": "36 atoms at and beneath the first contact, relaxed in r²SCAN. All places are in Cartesian Å, with x and y from the aim, and z from the host's top. The line of flight crosses x = y = 0 at z = 0.00.", "cell": [[-9.076, 10.268, 0.0], [-6.353, -12.835, 0.0], [0.0, 0.0, 24.0]], "atoms": ["O 2.62 -0.16 1.12", "O -2.82 -0.16 1.12", "O 1.72 2.41 1.12", "O -1.92 -2.73 1.12", "O -3.73 2.41 1.12", "O 3.53 -2.73 1.12", "O 0.81 4.98 1.12", "Mo -1.38 -1.10 0.00", "Mo -2.29 1.46 0.00", "Mo 3.16 1.46 0.00", "Mo -0.47 -3.67 0.00", "Mo 4.07 -1.10 0.00", "Mo 2.25 4.03 0.00", "Mo -3.20 4.03 0.00", "Mo 1.21 -1.00 -0.08", "Mo 0.30 1.57 -0.08", "Mo 2.12 -3.56 -0.08", "Mo -0.60 4.14 -0.08", "Mo -4.23 -1.00 -0.08", "Mo -3.33 -3.57 -0.08", "Mo -5.14 1.57 -0.08", "Mo 2.22 0.22 -2.22", "Mo 1.31 2.79 -2.22", "Mo -3.23 0.22 -2.22", "Mo -2.32 -2.35 -2.22", "Mo 3.12 -2.35 -2.22", "Mo -4.14 2.79 -2.22", "Mo -0.52 0.23 -2.27", "Mo 0.39 -2.34 -2.27", "Mo -1.43 2.80 -2.27", "Mo 4.02 2.80 -2.27", "Mo 4.92 0.23 -2.27", "Mo 0.41 1.49 -4.49", "Mo 1.32 -1.08 -4.49", "Mo -1.41 -1.06 -4.49", "Mo -2.32 1.51 -4.49"]}, "run_times": ["r²SCAN relaxation in VASP (143 atoms): 10,318 s on 32 vCPUs (AMD EPYC).", "single points of a free atom or molecule in VASP, in several spin states (r²SCAN) (1 atoms): 32 s on 16 vCPUs (AMD EPYC).", "a leg of a r²SCAN trajectory in VASP, 6 runs (144 atoms): 7,763 to 12,444 s each on 32 vCPUs (AMD EPYC, Intel Xeon).", "single points in VASP (r²SCAN, r²SCAN+rVV10, PBEsol, RPBE), 2 runs (143 to 144 atoms): 1,731 to 4,931 s each on 32 vCPUs (AMD EPYC, Intel Xeon).", "single points of a free atom or molecule in VASP, in several spin states (r²SCAN, r²SCAN+rVV10, PBEsol, RPBE) (1 atoms): 54 s on 16 vCPUs (AMD EPYC).", "r²SCAN relaxation in VASP, after an impact (143 atoms): 4,837 s on 32 vCPUs (AMD EPYC).", "r²SCAN single point in VASP, with Bader's charges by critic2 (143 atoms): 1,373 s on 32 vCPUs (Intel Xeon)."]}